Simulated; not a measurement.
{"series": "Adsorption of pyridine on hexagonal La₂O₃(0001)", "what_changes": "how the surface is ended", "about": "These values are gathered from the members' own records, and the series may have further members that aren't given here. A pair of members is compared in the methods that have both. The methods disagree on it if two put it in opposite orders, each by more than any stated margin, and it's otherwise too close to tell if one is within that margin. Signs are counted likewise. A percentage is null where the mean size is within the margin. Agreement between methods doesn't show that they're right.", "quantities": [{"quantity": "adsorption energy, in eV", "methods_and_checks": ["Plane-wave PAW DFT, with one adsorbate in a periodic slab's cell. A learned potential proposed the poses, r²SCAN+rVV10 relaxed the best, and the other functionals took its lowest structure, which they relaxed again on metals and left as it was elsewhere, so another form may be lower in them. Each value is for the lowest structure found in which the adsorbate stays whole, counted from the clean slab and the free adsorbate, and is negative for binding. A member that reacted in every start, or in effect in its lowest structure, is missing. Reactions weren't searched for and no barrier was calculated, so a member with no remark on a lower product may be only metastable too. Members can also differ in their cell, as each one's coverage shows, and unlike surfaces in their slab's thickness and in how fully they're ended."], "members": [{"member": "bare hexagonal La₂O₃(0001)", "note": "0.8 per nm²; N bonded to the surface's La at 2.85 Å", "r²SCAN+rVV10": -0.85, "rev-vdW-DF2": -0.69, "RPBE-D3": -0.59, "HSE06-D3": -0.96, "ωB97M-V": -0.88}, {"member": "fluorinated hexagonal La₂O₃(0001), with 15.0 F per nm²", "note": "0.8 per nm²; N bonded to the surface's La at 2.65 Å; counted from a metastable form of the clean slab; its class is unchecked against measurements", "r²SCAN+rVV10": -1.05, "rev-vdW-DF2": -0.95, "RPBE-D3": -0.91, "HSE06-D3": -1.11, "ωB97M-V": -1.06}, {"member": "hydroxylated hexagonal La₂O₃(0001), with 10.0 OH per nm²", "note": "0.8 per nm²; N bonded to the surface's La at 2.94 Å; counted from a metastable form of the clean slab; its class is unchecked against measurements", "r²SCAN+rVV10": -0.74, "rev-vdW-DF2": -0.62, "RPBE-D3": -0.6, "HSE06-D3": -0.84, "ωB97M-V": -0.74}], "agreement": {"margin": 0.05, "all methods": {"on_each_member's_sign": {"agree": 3, "disagree": 0}, "on_each_pair's_order": {"agree": 2, "disagree": 0, "too_close_to_tell": 1}}, "rev-vdW-DF2 against r²SCAN+rVV10": {"on_each_member's_sign": {"agree": 3, "disagree": 0}, "on_each_pair's_order": {"agree": 3, "disagree": 0}, "mean_difference": 0.127, "mean_absolute_difference_as_percent_of_the_mean_size": 14.4, "mean_absolute_difference_in_changes_between_members_as_percent_of_their_mean_size": 19.4}, "RPBE-D3 against r²SCAN+rVV10": {"on_each_member's_sign": {"agree": 3, "disagree": 0}, "on_each_pair's_order": {"agree": 2, "disagree": 0, "too_close_to_tell": 1}, "mean_difference": 0.18, "mean_absolute_difference_as_percent_of_the_mean_size": 20.5, "mean_absolute_difference_in_changes_between_members_as_percent_of_their_mean_size": 38.7}, "HSE06-D3 against r²SCAN+rVV10": {"on_each_member's_sign": {"agree": 3, "disagree": 0}, "on_each_pair's_order": {"agree": 3, "disagree": 0}, "mean_difference": -0.09, "mean_absolute_difference_as_percent_of_the_mean_size": 10.2, "mean_absolute_difference_in_changes_between_members_as_percent_of_their_mean_size": 16.1}, "ωB97M-V against r²SCAN+rVV10": {"on_each_member's_sign": {"agree": 3, "disagree": 0}, "on_each_pair's_order": {"agree": 3, "disagree": 0}, "mean_difference": -0.0133, "mean_absolute_difference_as_percent_of_the_mean_size": 1.5, "mean_absolute_difference_in_changes_between_members_as_percent_of_their_mean_size": 9.7}}}]}